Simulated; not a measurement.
{"formula": "SrNi4Au8", "space_group": "I4/mmm", "property": "orbital make-up of the electronic states", "method": {"name": "r²SCAN, with Löwdin's projections of the states", "program": "our DFT code", "known_error": "In our tests on 61 crystals, our DFT code and VASP agreed within 0.05 eV on a centre and 1 point on a share nine times in ten, but another choice of orbitals often changes a share by 10 to 60% of itself, and typically moves a centre by 0.1 eV, or by 0.3 for an early metal's d and 0.7 for a metal's p."}, "notes": ["Our DFT code projects the states on free atoms' orbitals, made orthogonal by Löwdin's method, and our own script averages over energy, so counts and shares are approximate.", "A shell's centre is the mean energy of the middle 80% of its filled states, over all its element's atoms, and its marks are the means around their 10% and 90% points. Its count includes its share of the bonds, so a formally empty shell has one too.", "Energies are from the Fermi level, and states are counted down to −12 eV. A shell may have gaps between its marks, so its centre is a mean and needn't be a level. Weight in a distant band can pull a mark far out, and the centre too.", "Densities of states are of both spins, and are converged to about 5%, except beside narrow peaks and in dips. Those at the Fermi level are averaged over about 0.1 eV, so beside a steep edge they take in its tail.", "The rest of the states lies in shells that aren't named, such as most elements' outer s, or in no orbital, as between the atoms. Most metals' empty p shells aren't projected on, so their neighbours' counts and shares take in part of that weight.", "The empty d shell of Sr is projected on for the shares, and not for the counts.", "The d shell of Sr is wide enough to take in part of the neighbours' states, so its weight at the Fermi level can be too high.", "These states are calculated without spin–orbit coupling, which would split Au 5d."], "caution": "The crystal's structure or ground state is in some doubt; see the notes after the results.", "structure": {"cell": {"a": 9.103, "c": 5.231}, "sites": [["Sr", "2a", 0, 0, 0], ["Ni", "8f", 0.25, 0.25, 0.25], ["Au", "8i", 0.3381, 0, 0], ["Au", "8j", 0.2773, 0.5, 0]], "relaxed_in": "r²SCAN", "starting_structure": "a guess, made by putting other elements into a known structure and scaling its cell"}, "values": {"filled_shells": {"Ni 3d": {"electrons_per_atom": 8.9, "centre_eV": -1.58, "lower_mark_eV": -3.7, "upper_mark_eV": -0.6}, "Au 5d": {"electrons_per_atom": 9.8, "centre_eV": -4.48, "lower_mark_eV": -6.1, "upper_mark_eV": -2.4}}, "states_at_the_fermi_level_per_eV_per_atom": 0.55, "mean_states_per_eV_per_atom_in_ranges_from_the_fermi_level": {"−1.5 to 0 eV": 1.23, "−0.3 to 0 eV": 0.62, "0 to 0.3 eV": 0.54, "0 to 1.5 eV": 0.39}, "shares_at_the_fermi_level_percent": {"Ni 3d": 60, "Au 5d": 11, "Sr 4d": 3, "the rest": 26}, "states_at_the_fermi_level_per_eV_per_atom_of_its_element": {"Sr 4d": 0.2, "Ni 3d": 1.08, "Au 5d": 0.1}}, "ground_state": {"method": "r²SCAN", "program": "our DFT code", "energy_above_hull_meV_per_atom": 72, "magnetic_order": "antiferromagnetic"}, "notes_on_the_results": {"notes": ["Within 1.5 eV of the Fermi level the density of states, per eV and atom and averaged over about 0.1 eV, is highest (2.00) at the lower end of that range. Within 1.5 eV of the Fermi level it is lowest (0.27) at +1.10 eV.", "The remaining notes are on the crystal's structure and ground state.", "DFT often gives a metal weak moments that the real one lacks, so this one's may not be real."]}, "run_times": {"this_property": ["Our DFT code, r²SCAN single point with density of states, 2 runs (26 atoms, 112 k-points, 832-point k-mesh for the density of states, spin-polarised): 38 to 39 min each on 16 vCPUs (Intel Xeon).", "Of these, the runs added for the analysis of the shells (methods run: r²SCAN) used 10 vCPU-hours.", "Of these, the runs added for the analysis of the Fermi level (methods run: r²SCAN) used 10 vCPU-hours.", "A calculation may also rest on runs that weren't added for it."]}}